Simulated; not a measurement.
{"formula": "Y4Ni3Ge12", "space_group": "Pmm2", "property": "orbital make-up of the electronic states", "method": {"name": "r²SCAN, with Löwdin's projections of the states", "program": "our DFT code", "known_error": "In our tests on 61 crystals, our DFT code and VASP agreed within 0.05 eV on a centre and 1 point on a share nine times in ten, but another choice of orbitals often changes a share by 10 to 60% of itself, and typically moves a centre by 0.1 eV, or by 0.3 for an early metal's d and 0.7 for a metal's p."}, "notes": ["Our DFT code projects the states on free atoms' orbitals, made orthogonal by Löwdin's method, and our own script averages over energy, so counts and shares are approximate.", "A shell's centre is the mean energy of the middle 80% of its filled states, over all its element's atoms, and its marks are the means around their 10% and 90% points. Its count includes its share of the bonds, so a formally empty shell has one too.", "Energies are from the Fermi level, and states are counted down to −12 eV, or −17 for Y 4d, Ge 4s and Ge 4p. A shell may have gaps between its marks, so its centre is a mean and needn't be a level. Weight in a distant band can pull a mark far out, and the centre too.", "Densities of states are of both spins, and are converged to about 5%, except beside narrow peaks and in dips. Those at the Fermi level are averaged over about 0.1 eV, so beside a steep edge they take in its tail.", "The rest of the states lies in shells that aren't named, such as most elements' outer s, or in no orbital, as between the atoms. Most metals' empty p shells aren't projected on, so their neighbours' counts and shares take in part of that weight.", "The d shell of Y is wide enough to take in part of the neighbours' states, so its weight in the filled states and at the Fermi level can be too high."], "values": {"filled_shells": {"Y 4d": {"electrons_per_atom": 2.2, "centre_eV": -2.84, "lower_mark_eV": -8.6, "upper_mark_eV": -0.5}, "Ni 3d": {"electrons_per_atom": 8.9, "centre_eV": -2.57, "lower_mark_eV": -4.0, "upper_mark_eV": -1.2}, "Ge 4s": {"electrons_per_atom": 1.4, "centre_eV": -8.95, "lower_mark_eV": -11.7, "upper_mark_eV": -4.3}, "Ge 4p": {"electrons_per_atom": 2.8, "centre_eV": -3.56, "lower_mark_eV": -8.4, "upper_mark_eV": -1.0}}, "states_at_the_fermi_level_per_eV_per_atom": 0.26, "mean_states_per_eV_per_atom_in_ranges_from_the_fermi_level": {"−1.5 to 0 eV": 0.47, "−0.3 to 0 eV": 0.25, "0 to 0.3 eV": 0.25, "0 to 1.5 eV": 0.28}, "shares_at_the_fermi_level_percent": {"Ge 4p": 41, "Y 4d": 33, "Ni 3d": 17, "Ge 4s": 6, "the rest": 4}, "states_at_the_fermi_level_per_eV_per_atom_of_its_element": {"Y 4d": 0.41, "Ni 3d": 0.27, "Ge 4s": 0.023, "Ge 4p": 0.17}}, "structure": {"cell": {"a": 4.025, "b": 4.066, "c": 21.442}, "sites": [["Y", "1a", 0, 0, 0], ["Y", "1a", 0, 0, 0.3317], ["Y", "1c", 0.5, 0, 0.4947], ["Y", "1c", 0.5, 0, 0.8355], ["Ni", "1b", 0, 0.5, 0.5547], ["Ni", "1b", 0, 0.5, 0.7764], ["Ni", "1d", 0.5, 0.5, 0.0572], ["Ge", "1a", 0, 0, 0.608], ["Ge", "1a", 0, 0, 0.7228], ["Ge", "1b", 0, 0.5, 0.1124], ["Ge", "1b", 0, 0.5, 0.228], ["Ge", "1b", 0, 0.5, 0.4475], ["Ge", "1b", 0, 0.5, 0.883], ["Ge", "1c", 0.5, 0, 0.112], ["Ge", "1c", 0.5, 0, 0.227], ["Ge", "1d", 0.5, 0.5, 0.375], ["Ge", "1d", 0.5, 0.5, 0.6079], ["Ge", "1d", 0.5, 0.5, 0.7228], ["Ge", "1d", 0.5, 0.5, 0.9511]], "relaxed_in": "r²SCAN", "starting_structure": "a guess, made by putting other elements into another crystal's structure, and relaxing or resizing it with learned potentials"}, "ground_state": {"method": "r²SCAN", "program": "our DFT code", "energy_above_hull_meV_per_atom": 13, "magnetic_order": "none"}, "notes_on_the_results": {"notes": ["Within 1.5 eV of the Fermi level the density of states, per eV and atom and averaged over about 0.1 eV, is highest (0.74) at the lower end of that range. Within 1.5 eV of the Fermi level it is lowest (0.19) at +0.35 eV."]}, "run_times": {"this_property": ["Our DFT code, r²SCAN single point with density of states (19 atoms, 243 k-points, 768-point k-mesh for the density of states): 1.7 min on 16 vCPUs (AMD EPYC)."]}}